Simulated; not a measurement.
{"property": "nucleation of a metal on a surface: a small cluster, flat against heaped", "metal": "Bi", "atoms": 4, "substrate": "Al(111)", "series": ["Bi clusters on Al(111), by the number of atoms", "Clusters of 4 atoms on Al(111), by the metal", "Clusters of 4 Bi atoms, by the substrate"], "slab": "The slab was cut from the bulk crystal, and its lowest 32 atoms are held. Its cell has 64 atoms.", "method": "Plane-wave PAW DFT in our DFT code, with a dipole correction, a 3×3 k-mesh and 0.15 eV of Gaussian smearing, from which the energies are extrapolated to none. r²SCAN+rVV10 (cutoff 450 eV) chose the structures. RPBE (420 eV) and PBEsol (420 eV) relaxed those again wherever they give a value, with no wider search. Each of these has its own lattice constant. r²SCAN+rVV10 in VASP (600 eV) gives single points on r²SCAN+rVV10's structures, for which two starts of the spins were tried. In our DFT code each final energy had a search for lower electronic states with collinear spins, which doesn't try every magnetic order. There is no spin–orbit, zero-point or thermal term, and no vibrations were calculated. The free atom is in each method's lowest state, which needn't be the real atom's.", "search": "The learned potentials PET-MAD-S v1.6.0 and PET-OMat-S v1.0.0 (with D3) relaxed 220 random, grown and altered starts, and any that split or came within 4.3 Å of its periodic image was dropped. r²SCAN+rVV10 at 450 eV on a 2×2 k-mesh shifted off Γ began to relax 11 of their low structures, and went on with 4, of which 2 had the full settings. A potential also chose some of the relaxations' steps, but every structure here ends on DFT's own forces (at most 0.06 eV/Å, or 0.08 in the other relaxed methods).", "definitions": "A cluster is heaped if an atom sits on top of others, or stands over 1.2 Å above one and clearly further from the slab, so an upright one counts. Any other is called flat, and can be tilted, puckered or even three-dimensional. Either may be a saddle. One under which a bond of the slab has parted counts apart, as reacted. Reactions, alloying and defects weren't searched for. But for their difference, the energies are of the lower of flat and heaped, and a positive binding is a gain.", "known_errors": "This method missed our own marks against measurements. In r²SCAN+rVV10, dimers' binding on metals had a median error of 47% (0.09 eV; always guessing the measured median gives 34%), too strong in 6 of 14, with the right sign in 10 of 11 changes over 0.1 eV. Lone atoms' binding, nearly all on metals, had a median error of 26% (0.53 eV; always guessing the measured median gives 15%), too strong in 21 of 26, with the right sign in 48 of 62 changes over 0.1 eV. Whether the flat cluster of six is the lower gave the observed wetting in 50 of 59 pairs, and wrongly said 'wets' in 9 and 'does not wet' in 0, while guessing that metals alone are wetted gets 50. No nitride, silica or passivated face was among these. A search of twice the effort from another seed, on 25 random pairs of this sort, ended over 0.1 eV lower for 8 of 129 structures and as much higher for 1 (by at most 1.2 eV, or 11% of that one's binding against free atoms). It found 6 forms that the first hadn't, and missed 3. With a denser mesh (and a metal one layer thicker) or a wider sheet, the binding per atom of 12 clusters of four against free atoms moved by at most 0.09 eV (2%). Heaped less flat moved by at most 0.11 eV (10% of its mean size), but for one case whose new search missed the lowest heap, by 2.0 eV.", "energies_eV": {"heaped less flat, for the whole cluster (positive if flat is lower)": {"r²SCAN+rVV10": 0.67, "RPBE": 0.54, "PBEsol": 0.66, "r²SCAN+rVV10 in VASP": 0.68}, "binding per atom, against lone adatoms": {"r²SCAN+rVV10": -0.12, "RPBE": -0.17, "PBEsol": -0.1}, "binding of the last atom, against a lone adatom": {"r²SCAN+rVV10": -0.14, "RPBE": -0.25, "PBEsol": -0.12}, "binding per atom, against free atoms": {"r²SCAN+rVV10": 2.73, "RPBE": 2.36, "PBEsol": 3.14, "r²SCAN+rVV10 in VASP": 2.72}, "binding against two clusters, of 2 and 2 atoms": {"r²SCAN+rVV10": -0.11, "RPBE": -0.2, "PBEsol": -0.11}}, "agreement_on_the_sign": {"heaped less flat, for the whole cluster (positive if flat is lower)": "all 3 methods agree", "binding per atom, against lone adatoms": "all 3 methods agree"}, "structures_in_r²SCAN+rVV10": {"surface_cell_ang": [[11.28, 0.0], [5.64, 9.77]], "flat": {"shape": "planar", "raised_atoms": 0, "distances_between_neighbours_ang": [3.17, 3.23, 3.51], "each_atom's_nearest_in_the_slab_ang": ["Al 2.77, Al 2.86", "Al 2.81, Al 2.87, Al 2.88", "Al 2.90, Al 2.91, Al 2.99", "Al 2.84, Al 2.84, Al 2.96"], "heights_over_the_clean_slab's_highest_atom_but_H_ang": [2.37, 2.34, 2.45, 2.37], "largest_move_of_a_slab_atom_but_H_ang": 0.12, "atoms'_Hirshfeld_moments_muB": [0.0, 0.0, 0.0, 0.0], "moment_of_the_cell_muB": 0.0, "work_function_eV": 4.09, "binding_within_the_cluster_lifted_off_and_frozen_eV": 3.74, "binding_of_that_frozen_cluster_to_the_slab_eV": 7.16, "distance_to_its_periodic_image_ang": 5.7, "atoms_from_its_middle_ang": ["Bi -1.28 1.16 -0.01", "Bi -3.24 -1.41 -0.04", "Bi 2.19 1.70 0.06", "Bi 2.33 -1.46 -0.01"], "nearest_slab_atoms_ang": ["Al -0.46 0.17 -2.47", "Al -1.85 -2.28 -2.32", "Al 3.82 -2.19 -2.32", "Al 0.88 -2.24 -2.33", "Al -1.93 2.76 -2.29", "Al -3.34 0.32 -2.33", "Al -4.75 -2.21 -2.36", "Al 2.36 0.24 -2.44", "Al 0.89 2.70 -2.35", "Al 3.76 2.68 -2.29"]}, "heaped": {"shape": "three-dimensional", "raised_atoms": 1, "distances_between_neighbours_ang": [3.0, 3.02, 3.06, 3.24], "each_atom's_nearest_in_the_slab_ang": ["Al 2.81, Al 2.82, Al 3.07", "Al 2.85, Al 3.05, Al 3.15", "Al 4.00", "Al 2.94, Al 2.96, Al 3.15"], "heights_over_the_clean_slab's_highest_atom_but_H_ang": [2.34, 2.53, 3.96, 2.55], "largest_move_of_a_slab_atom_but_H_ang": 0.14, "atoms'_Hirshfeld_moments_muB": [0.0, 0.0, 0.0, 0.0], "moment_of_the_cell_muB": 0.0, "work_function_eV": 4.01, "binding_within_the_cluster_lifted_off_and_frozen_eV": 5.26, "binding_of_that_frozen_cluster_to_the_slab_eV": 4.97, "distance_to_its_periodic_image_ang": 6.7, "atoms_from_its_middle_ang": ["Bi 0.75 -2.84 -0.51", "Bi 0.90 2.30 -0.32", "Bi 0.36 -0.35 1.12", "Bi -2.01 0.88 -0.29"], "nearest_slab_atoms_ang": ["Al 2.22 -3.26 -2.86", "Al -0.85 -3.26 -2.80", "Al 2.15 1.59 -2.78", "Al -2.15 -0.76 -2.73", "Al -0.71 1.67 -2.83", "Al 0.73 -0.84 -2.84", "Al -3.57 1.70 -2.90", "Al 0.67 4.15 -2.86"]}}, "lone_adatom": {"binding_against_the_free_atom_eV": {"r²SCAN+rVV10": 2.85, "RPBE": 2.52, "PBEsol": 3.24}, "in_r²SCAN+rVV10": {"each_atom's_nearest_in_the_slab_ang": ["Al 2.78, Al 2.78, Al 2.78"], "heights_over_the_clean_slab's_highest_atom_but_H_ang": [2.23], "largest_move_of_a_slab_atom_but_H_ang": 0.12, "atoms'_Hirshfeld_moments_muB": [0.0], "moment_of_the_cell_muB": 0.0, "work_function_eV": 4.19}}, "free_atom's_unpaired_electrons": {"r²SCAN+rVV10": 3.0, "RPBE": 3.0, "PBEsol": 3.0, "r²SCAN+rVV10 in VASP": 3.0}, "clean_slab_in_r²SCAN+rVV10": {"work_function_eV": 4.14}, "other_runs": "Those of the lone adatom, the clean slab and the other references are in this pair's record of two atoms, and each smaller cluster's in its own.", "run_times": ["search for a cluster's structures on the learned potential PET-MAD-S v1.6.0 (68 atoms): 352 s on 8 vCPUs (Intel Xeon).", "search for a cluster's structures on the learned potential PET-OMat-S v1.0.0 (68 atoms): 192 s on 8 vCPUs (Intel Xeon).", "r²SCAN+rVV10 points of a first look at a cluster (first steps chosen on PET-MAD-S v1.6.0, corrected to them), in our DFT code, 6 runs (68 atoms): 38 to 57 s each on 8 vCPUs (AMD EPYC, AMD EPYC 9755).", "r²SCAN+rVV10 points of a first look at a cluster (first steps chosen on PET-OMat-S v1.0.0, corrected to them), in our DFT code, 5 runs (68 atoms): 39 to 74 s each on 8 vCPUs (AMD EPYC 9755, Intel Xeon).", "r²SCAN+rVV10 points that relax a cluster (first steps chosen on PET-OMat-S v1.0.0, corrected to them), in our DFT code (68 atoms): 93 s on 8 vCPUs (Intel Xeon).", "r²SCAN+rVV10 points that relax a cluster, with the search for lower states (first steps chosen on PET-MAD-S v1.6.0, corrected to them), in our DFT code, 2 runs (68 atoms): 135 to 208 s each on 16 vCPUs (AMD EPYC, Intel Xeon).", "RPBE points that relax a cluster, with the search for lower states (first steps chosen on PET-MAD-S v1.6.0, corrected to them), in our DFT code, 2 runs (68 atoms): 86 to 94 s each on 16 vCPUs (AMD EPYC).", "PBEsol points that relax a cluster, with the search for lower states (first steps chosen on PET-MAD-S v1.6.0, corrected to them), in our DFT code, 2 runs (68 atoms): 90 to 185 s each on 16 vCPUs (Intel Xeon).", "r²SCAN+rVV10 single points of a cluster lifted off its slab, with the search for lower states, in our DFT code, 2 runs (4 atoms): 114 to 296 s each on 8 vCPUs (AMD EPYC, Intel Xeon)."]}